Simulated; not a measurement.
{"property": "cleavage with guests", "host": "Co", "host_structure": "hcp", "plane": "(0 0 0 1)", "guest": "C between sites", "coverage": "4.78 per nm², which is 1 in 4 of the plane's own cells", "series": ["The cleavage of hcp Co on (0 0 0 1), with guests between sites, 1 in 4 cells", "The cleavage of hcp Co on (0 0 0 1), with C between sites"], "definition": "The guests lie in an ordered sheet at the cut. The work of separation is the energy to part the crystal at a cut, per unit area, and so is the sum of the two new faces' energies. The rigid one moves the two sides apart with no atom relaxed, and the traction is its slope with the opening. The relaxed work's change for each guest is the guest's energy on the new face less that in the crystal, which is the segregation energy in Rice and Wang's theory of embrittlement. A negative one weakens the crystal. The number of guests is fixed, as in a fast fracture, and every cell is neutral. The relaxed work takes them from their lowest form in the crystal to their lowest on a face, and the rigid one parts the crystal as it has relaxed around them. The rigid values are those of one cut. The cut one layer further along, or one that leaves the guests on the other half, can be weaker. Other defects of the same atoms in the crystal, such as a guest on a host atom's site, with that atom pushed out, weren't searched, and may be lower. The z axis is the plane's normal, so a slab's upper face is (0 0 0 1).", "method": "PBEsol in VASP 6.6.1 (a patched build), on 32 sites that are 15.9 Å thick, in a cell of 4.91 × 4.91 Å at 60°, with about 12.5 Å of vacuum once they're apart. The learned potential PET-OMat ranked the plane's cuts, of which PBEsol's lowest was taken, and searched the clean faces for a reconstruction in this cell. It then relaxed the guest from a grid over the faces and from just under them, and from the crystal's empty spheres near the cut, in 137 relaxations. PBEsol relaxed the lowest forms, and every value and structure here is DFT's. In the crystal the plane's lattice and the cell's lean were held, and its height relaxed on the coarser mesh, so the traction at no opening isn't quite zero. The guest was given no moment of its own in its relaxations. Proposed forms in which a layer peels off, or a whole dense plane of a clean face slides onto other sites, were left out, since in a metastable crystal they begin another phase. The slab's middle, with 8 of its atoms, was held as in the crystal. The rest was relaxed on 36 k-points, and the energy is on 81 k-points, with Methfessel–Paxton smearing of 0.16 eV and, where its faces differ, a dipole correction. A relaxation had that only if the slab has a gap and its two vacuum levels differ by over 1 eV. The closed cell has the same points in the plane, and its cut was opened by lengthening its third vector, with fewer points along that as it opens, which can move the curve's tail by up to 3% of the work. All values are from plane waves to 600 eV and the PAW datasets Co_sv_GW and C_GW_new. Stresses were corrected for the basis's Pulay stress. The runs had collinear spin, from a ferromagnetic start. r²SCAN, RPBE and r²SCAN+rVV10 repeated the key energies, and the traction at PBEsol's peak, as single points on its structures, strained to their own lattices, but for r²SCAN+rVV10, which is on r²SCAN's. The other functionals had the starting moments of PBEsol's magnetic states, and tried no others. Bader's charges are from critic2. Neighbours are listed out to 2.98 Å, or to 1.22 times the nearest one's distance if that is more, and gaps are those on the k-mesh. There is no spin–orbit coupling, zero-point motion or temperature.", "known_errors": "Values of this sort haven't been checked against measurements. In a few tests, a finer k-mesh, a thicker slab or single points in a second code, our DFT code, moved a guest's change in the relaxed work by about 0.01 eV, or under 1% of its cell's work. A harder search of 9 random cases moved none by over 0.01 eV. Those forms are included, but a face, or a guest on a site, may have a lower one too. The changes in the rigid work and the traction depend far more on the guest's form, and on how it lies to the cut: with N in AlN, two equally low forms give the first as 0.0 and −1.0 eV. r²SCAN overstates ferromagnetic metals' moments, so PBEsol is the main method here.", "change_in_the_relaxed_work_eV_per_guest": {"PBEsol": 0.09, "r2SCAN": 0.17, "RPBE": 0.05, "r2SCAN+rVV10": 0.19}, "agreement_on_that_change": "The methods agree on the sign. They span 0.14 eV, or 112% of their mean size.", "change_in_the_relaxed_work_percent": {"PBEsol": 1.4, "r2SCAN": 3.0, "RPBE": 0.9, "r2SCAN+rVV10": 2.9}, "change_in_the_rigid_work_eV_per_guest": {"PBEsol": 0.5, "r2SCAN": 0.39, "RPBE": 0.42, "r2SCAN+rVV10": 0.42}, "change_in_the_peak_traction_percent": {"PBEsol": 17.5, "r2SCAN": 8.1, "RPBE": 18.9, "r2SCAN+rVV10": 7.5}, "agreement_on_the_traction's_change": "The methods agree on the sign. They span 11.4 percentage points, or 88% of their mean size.", "relaxed_work_of_separation_J_per_m2": {"with_guests": {"PBEsol": 5.14, "r2SCAN": 4.51, "RPBE": 3.83, "r2SCAN+rVV10": 5.22}, "clean": {"PBEsol": 5.07, "r2SCAN": 4.38, "RPBE": 3.8, "r2SCAN+rVV10": 5.07}}, "peak_traction_GPa": {"with_guests": {"PBEsol": 42.6, "r2SCAN": 37.5, "RPBE": 34.4, "r2SCAN+rVV10": 39.6}, "clean": {"PBEsol": 36.3, "r2SCAN": 34.7, "RPBE": 28.9, "r2SCAN+rVV10": 36.9}}, "cut": {"bonds_broken_in_the_cell": "12 Co–Co of 2.44 Å", "outermost_atoms": "4 Co on both faces", "gap_between_its_atomic_planes_ang": 1.98}, "perfect_crystal_PBEsol": {"space_group": "P6_3/mmc (194)", "conventional_cell_to_which_the_indices_refer": {"a_ang": 2.457, "c_ang": 3.969, "gamma": 120.0}, "atoms": [{"element": "Co", "neighbours_ang": "6 Co at 2.439, 6 Co at 2.457", "bader_charge_e": 0.0, "moment_muB": 1.64}]}, "guest_in_the_crystal_PBEsol": {"distance_from_the_cut's_middle_ang": 0.0, "neighbours_ang": "6 Co at 1.832", "bader_charge_e": -0.88, "moment_muB": -0.07, "expansion_along_the_normal_on_the_coarser_mesh_ang": 0.21, "that_on_the_finer_mesh_estimated_from_its_remaining_stress_ang": 0.17, "starts_on_the_coarser_mesh": [{"start": "one of the search's", "ended": "as the one given"}, {"start": "a shake of the best", "energy_eV": 0.0}], "structure": {"cell_ang": [[4.915, 0.0, 0.0], [2.457, 4.256, 0.0], [0.0, 0.0, 16.083]], "atoms_ang": ["Co -1.251 -0.748 1.097", "Co -1.211 0.701 3.078", "Co -1.204 -0.721 5.070", "Co -1.205 0.697 7.060", "Co -1.205 -0.722 9.036", "Co -1.204 0.696 11.026", "Co -1.211 -0.725 13.017", "Co -1.251 0.724 14.999", "Co 0.024 1.460 1.097", "Co 0.024 2.825 3.110", "Co 0.024 1.405 5.070", "Co 0.024 2.825 7.056", "Co 0.024 1.406 9.036", "Co 0.024 2.825 11.041", "Co 0.024 1.413 13.017", "Co 0.024 2.825 15.033", "Co 1.299 -0.748 1.097", "Co 1.258 0.701 3.078", "Co 1.251 -0.721 5.070", "Co 1.252 0.697 7.060", "Co 1.252 -0.722 9.036", "Co 1.251 0.696 11.026", "Co 1.258 -0.725 13.017", "Co 1.299 0.724 14.999", "Co 2.481 1.406 1.063", "Co 2.481 2.818 3.078", "Co 2.481 1.406 5.055", "Co 2.481 2.825 7.060", "Co 2.481 1.406 9.039", "Co 2.481 2.826 11.026", "Co 2.481 1.406 12.986", "Co 2.481 2.772 14.999", "C 0.024 -0.012 16.089"]}}, "guest_on_a_face_PBEsol": {"face": "upper", "height_over_the_host's_outermost_atom_ang": 0.96, "neighbours_ang": "3 Co at 1.759, 1 Co at 2.939", "bader_charge_e": -0.56, "moment_muB": -0.12, "work_function_eV": {"upper_face": 5.6, "lower_face": 5.14}, "moment_muB_per_cell": 49.05, "starts_on_the_coarser_mesh": [{"start": "one of the search's", "ended": "as the one given"}, {"start": "one of the search's", "energy_eV": -0.01, "outer_plane_slid_by_ang": 1.42}, {"start": "one of the search's", "energy_eV": 0.24, "face": "upper", "height_over_the_host's_outermost_atom_ang": 1.01, "neighbours_ang": "3 Co at 1.771", "moment_muB": -0.1}, {"start": "a shake of the best", "energy_eV": 0.0}], "structure": {"cell_ang": [[4.915, 0.0, 0.0], [2.457, 4.256, 0.0], [0.0, 0.0, 26.4]], "atoms_ang": ["Co -1.229 -0.710 6.293", "Co -1.228 0.709 8.223", "Co -1.228 -0.709 10.233", "Co -1.229 0.709 12.203", "Co -1.229 -0.709 14.188", "Co -1.229 0.709 16.166", "Co -1.238 -0.715 18.159", "Co -1.182 0.683 20.122", "Co 0.000 1.419 6.293", "Co 0.000 2.837 8.221", "Co 0.000 1.418 10.233", "Co 0.000 2.837 12.203", "Co 0.000 1.419 14.188", "Co 0.000 2.837 16.168", "Co 0.000 1.429 18.159", "Co 0.000 2.837 20.087", "Co 1.229 -0.710 6.293", "Co 1.228 0.709 8.223", "Co 1.228 -0.709 10.233", "Co 1.229 0.709 12.203", "Co 1.229 -0.709 14.188", "Co 1.229 0.709 16.166", "Co 1.238 -0.715 18.159", "Co 1.182 0.683 20.122", "Co 2.457 1.419 6.291", "Co 2.457 2.838 8.223", "Co 2.457 1.419 10.234", "Co 2.457 2.837 12.203", "Co 2.457 1.419 14.188", "Co 2.457 2.837 16.166", "Co 2.457 1.419 18.146", "Co 2.457 2.891 20.122", "C 2.457 1.419 21.085"]}}, "clean_slab_PBEsol": {"work_function_eV": 5.13, "moment_muB_per_cell": 51.3, "largest_move_from_the_crystal's_sites_ang": 0.04}, "rigid_opening_with_guests_PBEsol": {"columns": ["opening_ang", "energy_J_per_m2", "traction_GPa", "largest_moment_muB"], "rows": ["0 | 0.0 | 0.72 | 1.75", "0.25 | 0.492 | 33.4 | 1.77", "0.45 | 1.266 | 42.0 | 1.79", "0.53 | 1.607 | 42.6 | 1.8", "0.65 | 2.118 | 41.6 | 1.81", "0.9 | 3.089 | 35.1 | 1.82", "1.4 | 4.43 | 18.8 | 1.85", "2.2 | 5.268 | 4.74 | 1.86", "apart | 5.532 | – | 1.86"]}, "rigid_opening_clean_PBEsol": {"columns": ["opening_ang", "energy_J_per_m2", "traction_GPa", "largest_moment_muB"], "rows": ["0 | 0.0 | -0.28 | 1.64", "0.25 | 0.416 | 28.7 | 1.7", "0.45 | 1.076 | 35.7 | 1.74", "0.54 | 1.403 | 36.3 | 1.75", "0.65 | 1.801 | 35.6 | 1.76", "0.9 | 2.638 | 30.7 | 1.77", "1.4 | 3.866 | 18.5 | 1.77", "2.2 | 4.782 | 6.15 | 1.76", "apart | 5.146 | – | 1.75"]}, "run_times": ["PBEsol relaxation of the crystal, in VASP (2 atoms): 621 s on 16 vCPUs (AMD EPYC).", "a search of cuts and their faces on the learned potential PET-OMat (8 atoms): 59 s on 16 vCPUs (Intel Xeon).", "PBEsol relaxation of a slab, in VASP (8 atoms): 302 s on 16 vCPUs (AMD EPYC).", "PBEsol relaxation of a slab, from a shake, in VASP (8 atoms): 1,439 s on 16 vCPUs (AMD EPYC).", "a search of faces in a wider cell on the learned potential PET-OMat (32 atoms): 174 s on 16 vCPUs (AMD EPYC).", "PBEsol relaxation of a slab, in VASP, 4 runs (32 to 33 atoms): 1,550 to 4,607 s each on 32 vCPUs (AMD EPYC).", "PBEsol relaxation of a slab, from a shake, in VASP, 2 runs (32 to 33 atoms): 5,868 to 11,668 s each on 32 vCPUs (AMD EPYC, Intel Xeon).", "a search of a guest's sites on the learned potential PET-OMat (32 atoms): 37 s on 16 vCPUs (Intel Xeon).", "PBEsol single point of the closed cell, in VASP, 3 runs (32 to 33 atoms): 987 to 1,789 s each on 32 vCPUs (AMD EPYC, Intel Xeon).", "PBEsol single point of a slab, in VASP, 4 runs (32 to 33 atoms): 1,635 to 3,547 s each on 32 vCPUs (AMD EPYC).", "PBEsol single point of a partly opened cut, in VASP, 14 runs (32 to 33 atoms): 1,065 to 2,499 s each on 32 vCPUs (AMD EPYC, Intel Xeon).", "r²SCAN relaxation of the crystal, in VASP (2 atoms): 538 s on 16 vCPUs (AMD EPYC).", "r²SCAN single point of the closed cell, in VASP, 2 runs (32 to 33 atoms): 1,432 to 3,768 s each on 32 vCPUs (AMD EPYC).", "r²SCAN single point of a slab, in VASP, 4 runs (32 to 33 atoms): 1,884 to 5,639 s each on 32 vCPUs (AMD EPYC, Intel Xeon).", "r²SCAN single point of a partly opened cut, in VASP, 2 runs (32 to 33 atoms): 2,409 to 2,935 s each on 32 vCPUs (AMD EPYC).", "RPBE relaxation of the crystal, in VASP (2 atoms): 219 s on 16 vCPUs (AMD EPYC).", "RPBE single point of the closed cell, in VASP, 2 runs (32 to 33 atoms): 1,320 to 2,249 s each on 32 vCPUs (AMD EPYC).", "RPBE single point of a slab, in VASP, 4 runs (32 to 33 atoms): 1,266 to 3,546 s each on 32 vCPUs (AMD EPYC, Intel Xeon).", "RPBE single point of a partly opened cut, in VASP, 2 runs (32 to 33 atoms): 1,412 to 1,553 s each on 32 vCPUs (AMD EPYC, Intel Xeon).", "r²SCAN+rVV10 single point of the closed cell, in VASP, 2 runs (32 to 33 atoms): 2,152 to 2,695 s each on 32 vCPUs (Intel Xeon).", "r²SCAN+rVV10 single point of a slab, in VASP, 4 runs (32 to 33 atoms): 2,270 to 8,494 s each on 32 vCPUs (AMD EPYC, Intel Xeon).", "r²SCAN+rVV10 single point of a partly opened cut, in VASP, 2 runs (32 to 33 atoms): 3,358 to 4,945 s each on 32 vCPUs (AMD EPYC).", "a search of a guest's sites under the faces on the learned potential PET-OMat (32 atoms): 24 s on 16 vCPUs (AMD EPYC).", "a search of a guest's sites in the crystal on the learned potential PET-OMat (32 atoms): 115 s on 16 vCPUs (AMD EPYC).", "PBEsol relaxation of the crystal with its guest, in VASP (33 atoms): 3,346 s on 32 vCPUs (AMD EPYC).", "PBEsol relaxation of the crystal with its guest, from a shake, in VASP (33 atoms): 8,079 s on 32 vCPUs (AMD EPYC)."]}